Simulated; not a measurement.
{"series": "Adsorption of ClF3 on Ru(0001)", "what_changes": "how the surface is ended", "about": "These values are gathered from the members' own records, and the series may have further members that aren't given here. A pair of members is compared in the methods that have both. The methods disagree on it if two put it in opposite orders, each by more than any stated margin, and it's otherwise too close to tell if one is within that margin. Signs are counted likewise. A percentage is null where the mean size is within the margin. Agreement between methods doesn't show that they're right.", "quantities": [{"quantity": "adsorption energy, in eV", "methods_and_checks": ["Plane-wave PAW DFT, with one adsorbate in a periodic slab's cell. A learned potential proposed the poses, r²SCAN+rVV10 relaxed the best, and the other functionals took its lowest structure, which they relaxed again on metals and left as it was elsewhere, so another form may be lower in them. Each value is for the lowest structure found in which the adsorbate stays whole, counted from the clean slab and the free adsorbate, and is negative for binding. A member that reacted in every start, or in effect in its lowest structure, is missing. Reactions weren't searched for and no barrier was calculated, so a member with no remark on a lower product may be only metastable too. Members can also differ in their cell, as each one's coverage shows, and unlike surfaces in their slab's thickness and in how fully they're ended."], "members": [{"member": "Ru(0001), with a full layer of H in fcc hollows", "note": "1.0 per nm²; Cl partly bonded to the surface's Ru at 3.09 Å; the search also met a lower product of a reaction, at -2.97 eV in r²SCAN+rVV10; its class is unchecked against measurements", "r²SCAN+rVV10": -0.5, "rev-vdW-DF2": -0.51}, {"member": "Ru(0001), with a quarter layer of O in hcp hollows (2×2)", "note": "1.0 per nm²; F bonded to the surface's Ru at 2.05 Å, with 1 Cl–F bond much stretched; the search also met a lower product of a reaction, at -9.67 eV in r²SCAN+rVV10; its class is unchecked against measurements; its own record has a doubt", "r²SCAN+rVV10": -1.16}]}]}